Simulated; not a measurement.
{"material": "Fm-3m TiC(100) on Cmc2₁ BaZnF₄(010)", "family": "metals on semiconductors and insulators", "design": {"substrate": "BaZnF4", "film": "TiC", "fit": 1}, "method": "One abrupt interface between two stoichiometric slabs in vacuum, at 0 K, with the film strained to the substrate. Indices are on the axes of each space group's standard setting. Each crystal was relaxed beforehand in r²SCAN+rVV10 in VASP. The learned potential PET-MAD ranked its faces and endings, and with D3 chose the arrangement, and but for magnetic metals and some other magnets set the film's thinning and inner displacements and each slab's far face, which DFT holds as they are. r²SCAN+rVV10 in our DFT code (PAW, 480 eV, dipole correction) relaxed up to 6 Å on each side of the interface, and the same atoms of each slab alone, for up to three pairs of endings. The values are those of the pair with the highest work of separation less the cost of its two cuts, which is the potential's less what the bare slabs gain in DFT. Band edges are those of the unstrained bulk crystals in HSE06, plus any spin–orbit shift from r²SCAN in VASP, lined up by the atoms' potentials in each slab's middle, and followed to the interface along any field there.", "check_against_measurements": {"summary": "The barriers were compared with published measurements on 249 pairs, whatever face was measured and with a pair's two barriers related by its measured gap, and were 0.45 eV off for electrons and 0.53 for holes (root mean square), with the largest misses on wide gaps. Their differences between two substrates under one metal beat predicting none, though for electrons only narrowly without the gaps of over 5 eV, but those between two metals on one substrate didn't: they were 0.44 eV off against 0.38, though 70% of those measured at 0.2 eV or more had the right sign. The works were compared with those of 62 pairs, mostly from liquid drops on ceramics or glass and then raised by 28% (the median by which the solid metals' calculated surface energies exceed their liquids' measured surface tensions), and were 0.76 J/m² too high on average, most of all on nitrides, SiC and diamond, and their differences were worse than predicting none (1.04 against 0.54 J/m²). The dipole is unchecked. Where two metals' barriers were calculated to differ by 0.65 eV or more, the measured difference was typically a third of that, so a ranking of metals is the calculation's, and may not hold in real contacts. The 25 electron barriers that were calculated at 0.6 eV or less, with 1.5 eV or more for holes, were 0.5 eV too low on average. About a fifth of the library was added after this comparison: most of its magnets, ordered alloys and semimetals, every crystal of over 24 atoms, and those with Pr, Nd or a noble gas. Eleven electron barriers with those metals, seven of them Cr's, were then 0.77 eV off, or 0.43 without Cr on BN, which was 2.2 eV too low. Three more were stopped unfinished.", "properties": {"electron barrier": {"bar": "missed, with an error in a change of substrate of 0.63 eV, against a bar of 0.40 and 1.31 for predicting no change", "least_change_taken_as_resolved": "0.65 eV"}, "hole barrier": {"bar": "missed, with an error in a change of substrate of 0.80 eV, against a bar of 0.40 and 1.71 for predicting no change", "least_change_taken_as_resolved": "0.8 eV"}}, "failed": {"a barrier's change between two metals on one substrate": "an error of 0.44 eV, against a bar of 0.40 and 0.38 for predicting no change", "work of separation": "an error in a change of 1.04 J/m², against a bar of 0.45 and 0.54 for predicting no change"}}, "warnings": ["Nothing tests how far the two crystals would react in time, or whether this interface could be grown. Other faces, endings or oxygen contents can give very different values."], "caution": "Some of these results are doubtful; see the notes after them.", "substrate": {"formula": "BaZnF4", "space_group": "Cmc2_1", "lattice_lengths_A": [4.213, 14.326, 5.765], "face": "(010)", "cells_in_the_ending": 1, "outer_planes_before_relaxing": "F, F at 0.4 Å, Ba at 0.8 Å, ZnF at 1.7 Å", "on_the_relaxed_bare_face": "each element's outermost atom lies at a depth of 0.0 Å for F, 0.9 Å for Ba and 1.4 Å for Zn", "hse06_gap_eV": 7.17, "r2scan_rvv10_gap_without_spin_orbit_coupling_eV": 5.39, "spin_orbit_coupling_included": true, "bare_ionisation_energy_eV": 9.11, "bare_electron_affinity_eV": 1.94}, "film": {"formula": "TiC", "space_group": "Fm-3m", "lattice_lengths_A": [4.326, 4.326, 4.326], "face": "(100)", "cells_in_the_ending": 1, "outer_planes_before_relaxing": "TiC, TiC at 2.2 Å", "on_the_relaxed_bare_face": "each element's outermost atom lies at a depth of 0.0 Å for C and 0.1 Å for Ti", "note": "The lattice lengths are the unstrained crystal's, and the bare levels the strained film's.", "bare_work_function_eV": 4.63}, "fit": "8 cells of TiC(100) on 3 of BaZnF₄(010), with [001] along [100], in 72.9 Å² and 204 atoms; the film is strained by −0.1% and −2.6% in the plane and +0.9% along its normal", "values": {"electron_barrier_eV": 1.78, "hole_barrier_eV": 5.39, "work_of_separation_J_per_m2": 0.42, "shortest_distance_across_A": 2.29, "interface_dipole_eV": 0.91}, "standard_errors": {}, "definitions": {"electron_barrier_eV": "The substrate's conduction edge less the Fermi level.", "hole_barrier_eV": "The Fermi level less the substrate's valence edge.", "work_of_separation_J_per_m2": "The energy to part the interface into two relaxed slabs, with the film still strained.", "shortest_distance_across_A": "The shortest distance between an atom of the substrate and one of the film.", "interface_dipole_eV": "How far joining raises the film's levels against the substrate's, from where a common vacuum level puts them."}, "search": ["the learned potential PET-MAD, with D3's dispersion, relaxed 32 placings, and has a work of separation of 0.65 J/m² for this one", "BaZnF₄ ends, before relaxing and in one cell of its face, in F, F at 0.4 Å, Ba at 0.8 Å, ZnF at 1.7 Å", "TiC ends, before relaxing and in one cell of its face, in TiC, TiC at 2.2 Å"], "other_endings": [], "bonding": "shortest distance across 2.29 Å (Ti–F, the film's atom first); contacts within 1.17 times their covalent radii and 0.7 Å of both atoms' shortest: Ti–F 4.1 per nm² at 2.29–2.36 Å, C–Ba 2.7 per nm² at 3.30–3.38 Å, Ti–Ba 2.7 per nm² at 3.33–3.68 Å", "structure": {"cell_A": [[4.213, 0.0, 0.0], [0.0, 17.294, 0.0], [0.0, 0.0, 46.08]], "symbols": "F F Ba Zn F F F F Zn Ba F F F F Ba Zn F F F F Zn Ba F F F F Ba Zn F F F F Zn Ba F F F F Ba Zn F F F F Zn Ba F F F F Ba Zn F F F F Zn Ba F F F F Ba Zn F F F F Zn Ba F F F F Ba Zn F F F F Zn Ba F F F F Ba Zn F F F F Zn Ba F F F F Ba Zn F F F F Zn Ba F F Ti C Ti C Ti C Ti C Ti C Ti C Ti C Ti C Ti C Ti C Ti C Ti C Ti C Ti C Ti C Ti C Ti C Ti C Ti C Ti C Ti C Ti C Ti C Ti C Ti C Ti C Ti C Ti C Ti C Ti C Ti C Ti C Ti C Ti C Ti C Ti C Ti C Ti C Ti C Ti C Ti C Ti C Ti C Ti C Ti C Ti C Ti C Ti C", "substrate_atoms": 108, "positions_from_the_learned_potential_A": [[2.1, 4.34, 6.5], [2.11, 1.53, 6.93], [4.21, 2.94, 7.45], [2.11, 5.64, 7.94], [0.0, 5.59, 8.2], [2.11, 3.82, 9.03], [2.11, 0.86, 9.69], [0.0, 2.65, 10.43], [2.11, 2.68, 10.63], [4.21, 5.75, 11.41], [2.11, 4.24, 11.8], [2.11, 1.48, 12.2], [0.0, 4.36, 13.63], [4.21, 1.35, 14.03], [2.11, 2.87, 14.42], [4.21, 5.56, 15.22], [2.11, 5.52, 15.39], [4.21, 3.7, 16.1], [0.0, 0.81, 16.9], [2.11, 2.64, 17.61], [0.0, 2.67, 17.78], [2.11, 5.75, 18.57], [4.21, 4.24, 18.96], [4.21, 1.48, 19.36], [2.11, 4.36, 20.79], [2.11, 1.35, 21.2], [4.2, 2.88, 21.5], [2.08, 5.56, 22.35], [4.18, 5.57, 22.57], [2.06, 3.74, 23.23], [2.09, 0.73, 24.11], [4.14, 2.53, 24.64], [2.05, 2.61, 24.87], [4.14, 5.61, 25.4], [2.07, 4.28, 25.8], [1.84, 1.59, 26.53], [2.1, 10.1, 6.5], [2.11, 7.29, 6.93], [4.21, 8.71, 7.45], [2.11, 11.41, 7.94], [0.0, 11.36, 8.2], [2.11, 9.59, 9.03], [2.11, 6.63, 9.69], [0.0, 8.41, 10.43], [2.11, 8.44, 10.63], [4.21, 11.52, 11.41], [2.11, 10.0, 11.8], [2.11, 7.24, 12.2], [0.0, 10.12, 13.63], [4.21, 7.12, 14.03], [2.11, 8.64, 14.42], [4.21, 11.32, 15.22], [2.11, 11.28, 15.39], [4.21, 9.46, 16.1], [0.0, 6.58, 16.9], [2.11, 8.4, 17.61], [0.0, 8.44, 17.78], [2.11, 11.52, 18.57], [4.21, 10.0, 18.96], [4.21, 7.24, 19.36], [2.11, 10.12, 20.79], [2.11, 7.12, 21.2], [4.21, 8.63, 21.49], [2.09, 11.34, 22.34], [4.2, 11.26, 22.52], [2.07, 9.64, 23.56], [2.05, 6.81, 23.94], [4.12, 8.41, 25.14], [2.02, 8.4, 25.24], [4.19, 11.19, 25.28], [2.02, 10.1, 26.27], [1.93, 6.87, 26.51], [2.1, 15.87, 6.5], [2.11, 13.06, 6.93], [4.21, 14.47, 7.45], [2.11, 17.17, 7.94], [0.0, 17.12, 8.2], [2.11, 15.35, 9.03], [2.11, 12.39, 9.69], [0.0, 14.18, 10.43], [2.11, 14.21, 10.63], [4.21, 17.28, 11.41], [2.11, 15.77, 11.8], [2.11, 13.0, 12.2], [0.0, 15.89, 13.63], [4.21, 12.88, 14.03], [2.11, 14.4, 14.42], [4.21, 17.09, 15.22], [2.11, 17.05, 15.39], [4.21, 15.22, 16.1], [0.0, 12.34, 16.9], [2.11, 14.17, 17.61], [0.0, 14.2, 17.78], [2.11, 17.28, 18.57], [4.21, 15.77, 18.96], [4.21, 13.0, 19.36], [2.11, 15.89, 20.79], [2.11, 12.88, 21.2], [0.02, 14.45, 21.54], [2.12, 17.09, 22.35], [0.02, 17.1, 22.57], [2.23, 15.33, 23.37], [2.11, 12.4, 24.07], [0.15, 14.27, 24.56], [2.33, 14.16, 25.01], [4.19, 17.12, 25.57], [1.98, 15.56, 26.29], [3.26, 13.09, 26.53], [3.78, 10.75, 39.47], [1.68, 10.75, 39.58], [1.68, 10.75, 37.36], [3.78, 10.74, 37.38], [3.78, 10.75, 35.21], [1.68, 10.75, 35.22], [1.68, 10.76, 33.03], [3.78, 10.75, 33.02], [3.78, 10.77, 30.86], [1.68, 10.75, 30.83], [1.68, 10.72, 28.72], [3.8, 10.74, 28.62], [3.78, 15.07, 39.47], [1.68, 15.07, 39.58], [1.68, 15.07, 37.36], [3.78, 15.07, 37.38], [3.78, 15.07, 35.21], [1.68, 15.07, 35.22], [1.67, 15.06, 33.03], [3.78, 15.06, 33.03], [3.77, 15.04, 30.87], [1.67, 15.07, 30.84], [1.66, 15.11, 28.69], [3.78, 15.11, 28.68], [1.68, 12.91, 39.47], [3.78, 12.91, 39.58], [3.78, 12.91, 37.36], [1.67, 12.91, 37.38], [1.67, 12.91, 35.21], [3.78, 12.91, 35.22], [3.78, 12.91, 33.02], [1.67, 12.91, 33.03], [1.66, 12.91, 30.82], [3.76, 12.91, 30.82], [3.75, 12.93, 28.62], [1.61, 12.91, 28.67], [3.78, 2.1, 39.47], [1.68, 2.1, 39.58], [1.68, 2.1, 37.36], [3.78, 2.1, 37.38], [3.78, 2.1, 35.21], [1.68, 2.1, 35.22], [1.68, 2.1, 33.04], [3.78, 2.1, 33.04], [3.78, 2.1, 30.89], [1.68, 2.1, 30.86], [1.67, 2.08, 28.65], [3.79, 2.09, 28.7], [1.68, 17.23, 39.47], [3.78, 17.23, 39.58], [3.78, 17.23, 37.36], [1.67, 17.23, 37.38], [1.67, 17.23, 35.21], [3.78, 17.23, 35.22], [3.78, 17.23, 33.05], [1.67, 17.23, 33.05], [1.67, 17.24, 30.91], [3.77, 17.23, 30.91], [3.77, 17.24, 28.9], [1.65, 17.23, 28.74], [3.78, 6.42, 39.47], [1.68, 6.42, 39.58], [1.68, 6.42, 37.36], [3.78, 6.42, 37.38], [3.78, 6.42, 35.21], [1.68, 6.42, 35.22], [1.68, 6.42, 33.03], [3.79, 6.42, 33.03], [3.79, 6.42, 30.88], [1.69, 6.42, 30.85], [1.7, 6.43, 28.69], [3.82, 6.41, 28.66], [1.68, 4.26, 39.47], [3.78, 4.26, 39.58], [3.78, 4.26, 37.36], [1.67, 4.26, 37.38], [1.67, 4.26, 35.21], [3.78, 4.26, 35.22], [3.78, 4.26, 33.04], [1.68, 4.26, 33.04], [1.68, 4.25, 30.88], [3.78, 4.26, 30.87], [3.79, 4.24, 28.83], [1.67, 4.26, 28.69], [1.68, 8.58, 39.47], [3.78, 8.58, 39.58], [3.78, 8.59, 37.36], [1.67, 8.58, 37.38], [1.67, 8.59, 35.21], [3.78, 8.58, 35.22], [3.79, 8.59, 33.04], [1.68, 8.59, 33.04], [1.68, 8.58, 30.88], [3.79, 8.59, 30.86], [3.8, 8.58, 28.81], [1.68, 8.59, 28.75]], "relaxed_positions_A": [[2.1, 4.34, 6.5], [2.11, 1.53, 6.93], [4.21, 2.94, 7.45], [2.11, 5.64, 7.94], [0.0, 5.59, 8.2], [2.11, 3.82, 9.03], [2.11, 0.86, 9.69], [0.0, 2.65, 10.43], [2.11, 2.68, 10.63], [4.21, 5.75, 11.41], [2.11, 4.24, 11.8], [2.11, 1.48, 12.2], [0.0, 4.36, 13.63], [4.21, 1.35, 14.03], [2.11, 2.87, 14.42], [4.21, 5.56, 15.22], [2.11, 5.52, 15.39], [4.21, 3.7, 16.1], [0.0, 0.81, 16.9], [2.11, 2.64, 17.61], [0.0, 2.67, 17.78], [2.11, 5.75, 18.57], [4.21, 4.24, 18.96], [4.21, 1.48, 19.36], [2.11, 4.36, 20.79], [2.11, 1.35, 21.2], [4.2, 2.85, 21.58], [2.08, 5.55, 22.36], [4.18, 5.55, 22.57], [2.07, 3.69, 23.18], [2.08, 0.77, 24.08], [4.14, 2.56, 24.6], [2.04, 2.65, 24.87], [4.12, 5.7, 25.49], [2.03, 4.35, 25.73], [1.86, 1.63, 26.52], [2.1, 10.1, 6.5], [2.11, 7.29, 6.93], [4.21, 8.71, 7.45], [2.11, 11.41, 7.94], [0.0, 11.36, 8.2], [2.11, 9.59, 9.03], [2.11, 6.63, 9.69], [0.0, 8.41, 10.43], [2.11, 8.44, 10.63], [4.21, 11.52, 11.41], [2.11, 10.0, 11.8], [2.11, 7.24, 12.2], [0.0, 10.12, 13.63], [4.21, 7.12, 14.03], [2.11, 8.64, 14.42], [4.21, 11.32, 15.22], [2.11, 11.28, 15.39], [4.21, 9.46, 16.1], [0.0, 6.58, 16.9], [2.11, 8.4, 17.61], [0.0, 8.44, 17.78], [2.11, 11.52, 18.57], [4.21, 10.0, 18.96], [4.21, 7.24, 19.36], [2.11, 10.12, 20.79], [2.11, 7.12, 21.2], [4.21, 8.6, 21.62], [2.11, 11.33, 22.35], [4.21, 11.26, 22.52], [2.07, 9.57, 23.43], [2.05, 6.78, 23.92], [4.14, 8.44, 24.95], [2.03, 8.43, 25.15], [4.25, 11.3, 25.37], [2.1, 10.09, 26.16], [1.94, 6.97, 26.48], [2.1, 15.87, 6.5], [2.11, 13.06, 6.93], [4.21, 14.47, 7.45], [2.11, 17.17, 7.94], [0.0, 17.12, 8.2], [2.11, 15.35, 9.03], [2.11, 12.39, 9.69], [0.0, 14.18, 10.43], [2.11, 14.21, 10.63], [4.21, 17.28, 11.41], [2.11, 15.77, 11.8], [2.11, 13.0, 12.2], [0.0, 15.89, 13.63], [4.21, 12.88, 14.03], [2.11, 14.4, 14.42], [4.21, 17.09, 15.22], [2.11, 17.05, 15.39], [4.21, 15.22, 16.1], [0.0, 12.34, 16.9], [2.11, 14.17, 17.61], [0.0, 14.2, 17.78], [2.11, 17.28, 18.57], [4.21, 15.77, 18.96], [4.21, 13.0, 19.36], [2.11, 15.89, 20.79], [2.11, 12.88, 21.2], [0.03, 14.42, 21.63], [2.13, 17.08, 22.37], [0.02, 17.1, 22.53], [2.24, 15.28, 23.29], [2.15, 12.37, 24.04], [0.18, 14.17, 24.52], [2.31, 14.18, 24.99], [4.17, 17.25, 25.65], [2.02, 15.75, 26.07], [3.09, 13.14, 26.51], [3.77, 10.78, 39.55], [1.66, 10.78, 39.65], [1.66, 10.78, 37.44], [3.77, 10.77, 37.46], [3.77, 10.78, 35.28], [1.66, 10.78, 35.29], [1.66, 10.78, 33.11], [3.77, 10.78, 33.09], [3.76, 10.79, 30.95], [1.66, 10.79, 30.91], [1.66, 10.77, 28.82], [3.77, 10.77, 28.67], [3.77, 15.1, 39.55], [1.66, 15.1, 39.65], [1.66, 15.1, 37.44], [3.77, 15.1, 37.46], [3.77, 15.1, 35.28], [1.66, 15.1, 35.29], [1.66, 15.09, 33.11], [3.76, 15.1, 33.1], [3.76, 15.08, 30.97], [1.65, 15.09, 30.93], [1.64, 15.13, 28.82], [3.75, 15.14, 28.74], [1.66, 12.94, 39.55], [3.77, 12.94, 39.65], [3.77, 12.94, 37.44], [1.66, 12.94, 37.46], [1.66, 12.94, 35.28], [3.77, 12.94, 35.29], [3.76, 12.94, 33.11], [1.65, 12.94, 33.1], [1.65, 12.94, 30.93], [3.75, 12.94, 30.9], [3.73, 12.96, 28.74], [1.59, 12.94, 28.74], [3.77, 2.13, 39.55], [1.66, 2.13, 39.65], [1.66, 2.13, 37.44], [3.77, 2.13, 37.46], [3.77, 2.13, 35.28], [1.66, 2.13, 35.29], [1.66, 2.13, 33.11], [3.77, 2.13, 33.11], [3.77, 2.14, 30.97], [1.66, 2.13, 30.93], [1.67, 2.11, 28.75], [3.78, 2.11, 28.73], [1.66, 17.26, 39.55], [3.77, 17.26, 39.65], [3.77, 17.26, 37.44], [1.66, 17.26, 37.46], [1.66, 17.26, 35.28], [3.77, 17.26, 35.29], [3.77, 17.26, 33.13], [1.66, 17.26, 33.11], [1.66, 17.27, 30.99], [3.76, 17.27, 30.97], [3.76, 17.26, 28.95], [1.65, 17.25, 28.78], [3.77, 6.45, 39.55], [1.66, 6.45, 39.65], [1.66, 6.45, 37.44], [3.77, 6.45, 37.46], [3.77, 6.45, 35.28], [1.66, 6.45, 35.29], [1.66, 6.45, 33.11], [3.77, 6.45, 33.1], [3.78, 6.45, 30.95], [1.67, 6.45, 30.92], [1.69, 6.46, 28.77], [3.8, 6.45, 28.69], [1.66, 4.29, 39.55], [3.77, 4.29, 39.65], [3.77, 4.29, 37.44], [1.66, 4.29, 37.46], [1.66, 4.29, 35.28], [3.77, 4.29, 35.29], [3.77, 4.29, 33.12], [1.66, 4.29, 33.1], [1.67, 4.29, 30.96], [3.78, 4.29, 30.92], [3.78, 4.28, 28.87], [1.67, 4.29, 28.72], [1.66, 8.61, 39.55], [3.77, 8.61, 39.65], [3.77, 8.62, 37.44], [1.66, 8.61, 37.46], [1.66, 8.61, 35.28], [3.77, 8.61, 35.29], [3.77, 8.62, 33.12], [1.66, 8.62, 33.11], [1.67, 8.61, 30.95], [3.77, 8.62, 30.92], [3.78, 8.62, 28.86], [1.67, 8.63, 28.79]], "largest_force_eV_per_A": 0.039}, "notes_on_the_results": {"known_limit": "Against measurements of liquid metals on crystals with a gap, this method's works of separation did worse than predicting no change. They are those of ideal, clean faces, and can be many times the measured ones, above all on diamond, SiC and nitrides. Our DFT code often warns that a k-mesh, which is shifted off Γ, lacks the crystal's symmetry. For 107 bulk crystals with that warning, the HSE06 gaps were within 0.1 eV of VASP's. Its effect on the slabs is untested. "}, "run_times": ["structure search with the learned potential PET-MAD and D3 (204 atoms): 481 s on 16 vCPUs (AMD EPYC).", "r²SCAN+rVV10 potentials and edges of a bulk crystal in our DFT code (12 atoms): 6 s on 16 vCPUs (AMD EPYC).", "HSE06 band edges of a bulk crystal in our DFT code (12 atoms): 31 s on 16 vCPUs (Intel Xeon).", "r²SCAN+rVV10 relaxation of a slab in our DFT code, 3 runs (96 to 204 atoms): 45 to 1,350 s each on 16 vCPUs (AMD EPYC, Intel Xeon).", "r²SCAN+rVV10 single point of a slab in our DFT code (204 atoms): 149 s on 60 vCPUs (Intel Xeon).", "r²SCAN+rVV10 single point of a slab in our DFT code, 2 runs (96 to 108 atoms): 152 to 157 s each on 16 vCPUs (Intel Xeon)."]}